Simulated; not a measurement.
{"series": "Paramagnetic pairs with an interstitial Li in α-quartz SiO₂, at the charge +1", "what_changes": "its partner (a small v is a vacancy)", "about": "These values are gathered from the members' own records, and the series may have further members that aren't given here. A pair of members is compared in the methods that have both. The methods disagree on it if two put it in opposite orders, each by more than any stated margin, and it's otherwise too close to tell if one is within that margin. Signs are counted likewise. A percentage is null where the mean size is within the margin. Agreement between methods doesn't show that they're right.", "quantities": [{"quantity": "the principal hyperfine coupling of ¹⁷O, for the shell and along the axis where it's largest in HSE06, in MHz", "methods_and_checks": ["These are calculated by DFT in VASP, in HSE06, a dielectric-dependent PBE0, r²SCAN and PBEsol, all at HSE06's static structure, with no spin–orbit coupling. Even in the hybrids, a small isotropic part can be off by tens of per cent or more for that reason, as each record's tests on radicals show. Each cell has one k-point. For the same spin density a coupling goes as 1/S. Against measured couplings, HSE06's median error in size was 7% for nuclei other than transition-metal guests' own, which passed our check, and 39% for those, which missed it: d³ and d⁵ ions were too small, and the d⁷ and d⁸ ions of Co, Ni and Cu too large."], "members": [{"member": "Al_Si, S = 1/2", "HSE06": -284.0, "DD-PBE0": -332.0, "r²SCAN": -255.0, "PBEsol": -153.0}, {"member": "B_Si, S = 1/2", "HSE06": -310.0, "DD-PBE0": -331.0, "r²SCAN": -348.0, "PBEsol": -233.0}, {"member": "Ga_Si, S = 1/2", "HSE06": -304.0, "DD-PBE0": -340.0, "r²SCAN": -295.0, "PBEsol": -170.0}, {"member": "Mg_Si, S = 1", "note": "another state is close", "HSE06": -151.0, "DD-PBE0": -164.0, "r²SCAN": -162.0, "PBEsol": -103.0}, {"member": "N_O, S = 1/2", "HSE06": -19.2, "DD-PBE0": -17.8, "r²SCAN": -22.9, "PBEsol": -23.1}], "agreement": {"margin": 1.0, "all methods": {"on_each_member's_sign": {"agree": 5, "disagree": 0}, "on_each_pair's_order": {"agree": 8, "disagree": 1, "too_close_to_tell": 1}}, "DD-PBE0 against HSE06": {"on_each_member's_sign": {"agree": 5, "disagree": 0}, "on_each_pair's_order": {"agree": 8, "disagree": 1, "too_close_to_tell": 1}, "mean_difference": -23.3, "mean_absolute_difference_as_percent_of_the_mean_size": 11.2, "mean_absolute_difference_in_changes_between_members_as_percent_of_their_mean_size": 16.6}, "r²SCAN against HSE06": {"on_each_member's_sign": {"agree": 5, "disagree": 0}, "on_each_pair's_order": {"agree": 10, "disagree": 0}, "mean_difference": -2.94, "mean_absolute_difference_as_percent_of_the_mean_size": 8.5, "mean_absolute_difference_in_changes_between_members_as_percent_of_their_mean_size": 21.0}, "PBEsol against HSE06": {"on_each_member's_sign": {"agree": 5, "disagree": 0}, "on_each_pair's_order": {"agree": 10, "disagree": 0}, "mean_difference": 77.2, "mean_absolute_difference_as_percent_of_the_mean_size": 36.9, "mean_absolute_difference_in_changes_between_members_as_percent_of_their_mean_size": 48.8}}}, {"quantity": "the principal hyperfine coupling of ²⁹Si, for the shell and along the axis where it's largest in HSE06, in MHz", "methods_and_checks": ["These are calculated by DFT in VASP, in HSE06, a dielectric-dependent PBE0, r²SCAN and PBEsol, all at HSE06's static structure, with no spin–orbit coupling. Even in the hybrids, a small isotropic part can be off by tens of per cent or more for that reason, as each record's tests on radicals show. Each cell has one k-point. For the same spin density a coupling goes as 1/S. Against measured couplings, HSE06's median error in size was 7% for nuclei other than transition-metal guests' own, which passed our check, and 39% for those, which missed it: d³ and d⁵ ions were too small, and the d⁷ and d⁸ ions of Co, Ni and Cu too large."], "members": [{"member": "Al_Si, S = 1/2", "HSE06": 30.4, "DD-PBE0": 31.6, "r²SCAN": 28.5, "PBEsol": 21.6}, {"member": "B_Si, S = 1/2", "HSE06": 35.8, "DD-PBE0": 36.8, "r²SCAN": 37.2, "PBEsol": 33.0}, {"member": "Ga_Si, S = 1/2", "HSE06": 32.1, "DD-PBE0": 32.5, "r²SCAN": 31.3, "PBEsol": 24.0}, {"member": "Mg_Si, S = 1", "note": "another state is close", "HSE06": 17.5, "DD-PBE0": 17.9, "r²SCAN": 17.6, "PBEsol": 15.1}, {"member": "N_O, S = 1/2", "HSE06": 36.8, "DD-PBE0": 39.9, "r²SCAN": 39.0, "PBEsol": 32.7}], "agreement": {"margin": 1.0, "all methods": {"on_each_member's_sign": {"agree": 5, "disagree": 0}, "on_each_pair's_order": {"agree": 8, "disagree": 0, "too_close_to_tell": 2}}, "DD-PBE0 against HSE06": {"on_each_member's_sign": {"agree": 5, "disagree": 0}, "on_each_pair's_order": {"agree": 8, "disagree": 0, "too_close_to_tell": 2}, "mean_difference": 1.22, "mean_absolute_difference_as_percent_of_the_mean_size": 4.0, "mean_absolute_difference_in_changes_between_members_as_percent_of_their_mean_size": 14.1}, "r²SCAN against HSE06": {"on_each_member's_sign": {"agree": 5, "disagree": 0}, "on_each_pair's_order": {"agree": 9, "disagree": 0, "too_close_to_tell": 1}, "mean_difference": 0.2, "mean_absolute_difference_as_percent_of_the_mean_size": 4.2, "mean_absolute_difference_in_changes_between_members_as_percent_of_their_mean_size": 23.6}, "PBEsol against HSE06": {"on_each_member's_sign": {"agree": 5, "disagree": 0}, "on_each_pair's_order": {"agree": 9, "disagree": 0, "too_close_to_tell": 1}, "mean_difference": -5.24, "mean_absolute_difference_as_percent_of_the_mean_size": 17.2, "mean_absolute_difference_in_changes_between_members_as_percent_of_their_mean_size": 41.1}}}]}